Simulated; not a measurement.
{"series": "Reactions of IrH(CO)3 in the gas: oxidative addition", "what_changes": "the other molecule", "about": "These values are gathered from the members' own records, and the series may have further members that aren't given here. A pair of members is compared in the methods that have both. The methods disagree on it if two put it in opposite orders, each by more than any stated margin, and it's otherwise too close to tell if one is within that margin. Signs are counted likewise. A percentage is null where the mean size is within the margin. Agreement between methods doesn't show that they're right.", "quantities": [{"quantity": "the reaction's enthalpy at 298 K, in kJ/mol", "methods_and_checks": ["Single points in def2-TZVPD in PySCF, on ωB97X-D3(BJ) structures (or in a few cases ωB97X-V's) that the learned potential OrbMol-v2 proposed, with harmonic thermal terms. Each is one reaction of free molecules in the gas, which was listed by rule, and the pair may react faster in another way. Against measurements on small molecules, ωB97M-V missed three of our five marks. Its reaction enthalpies are off by 7 kJ/mol on average (8%) in 27 cases with no transition metal, which passed, and by 20 (24%) in 14 with one, which missed. Its 16 rates of abstraction are off threefold on average, which passed. Its 12 other rates are off twentyfold, and their changes between like cases by 106%, which missed. The worst are its only two of transition metals: Ti(NMe2)4 with NH3 is ten million times too slow, for no known reason, and Fe(CO)4 with H2, which changes spin, 20,000 times too fast. Its 20 activation energies are off by 7 kJ/mol (42%), which missed. In that order CCSD(T), which lacks that Ti case, is off by 6%, 16%, elevenfold, eightfold and 21%. Four more cases have no calculated rate. Nearly all the rates are of silanes and germanes, and none is of Mo, W, Ru, Rh or Ir, nor of an exchange between centres, a silylation, an addition to an oxo or a transfer of O."], "members": [{"member": "IrH(CO)3 + CH3CH2I → IrH(C2H5)I(CO)3", "note": "Its own record has doubts.", "ωB97M-V": -118.9, "PW6B95-D3(BJ)": -99.9, "PBE0-D3(BJ)": -111.2, "r²SCAN-D4": -109.4}, {"member": "IrH(CO)3 + CH3OH → IrH2(CH3O)(CO)3", "note": "Its own record has doubts.", "ωB97M-V": -0.6, "PW6B95-D3(BJ)": 17.5, "PBE0-D3(BJ)": 10.4, "r²SCAN-D4": -5.9}, {"member": "IrH(CO)3 + CH4 → IrH2(CH3)(CO)3", "note": "Its own record has doubts.", "ωB97M-V": -1.8, "PW6B95-D3(BJ)": 21.1, "PBE0-D3(BJ)": 4.5, "r²SCAN-D4": 2.5}, {"member": "IrH(CO)3 + H2 → IrH3(CO)3", "note": "Its own record has doubts.", "ωB97M-V": -92.0, "PW6B95-D3(BJ)": -67.9, "PBE0-D3(BJ)": -85.4, "r²SCAN-D4": -84.8}, {"member": "IrH(CO)3 + H2O → IrH2(OH)(CO)3", "note": "Its own record has doubts.", "ωB97M-V": 5.9, "PW6B95-D3(BJ)": 24.5, "PBE0-D3(BJ)": 18.1, "r²SCAN-D4": 3.2}, {"member": "IrH(CO)3 + HCl → IrH2Cl(CO)3", "note": "Its own record has doubts.", "ωB97M-V": -93.2, "PW6B95-D3(BJ)": -72.9, "PBE0-D3(BJ)": -81.2, "r²SCAN-D4": -83.7}, {"member": "IrH(CO)3 + HI → IrH2I(CO)3", "note": "Its own record has doubts.", "ωB97M-V": -141.3, "PW6B95-D3(BJ)": -122.9, "PBE0-D3(BJ)": -134.3, "r²SCAN-D4": -130.1}, {"member": "IrH(CO)3 + N2H4 → IrH(NH2)2(CO)3", "note": "Its own record has doubts.", "ωB97M-V": -76.4, "PW6B95-D3(BJ)": -60.1, "PBE0-D3(BJ)": -66.1, "r²SCAN-D4": -88.3}, {"member": "IrH(CO)3 + NH3 → IrH2(NH2)(CO)3", "note": "Its own record has doubts.", "ωB97M-V": 17.0, "PW6B95-D3(BJ)": 36.9, "PBE0-D3(BJ)": 25.7, "r²SCAN-D4": 16.9}, {"member": "IrH(CO)3 + Si2H6 → IrH(SiH3)2(CO)3", "note": "Its own record has doubts.", "ωB97M-V": -164.3, "PW6B95-D3(BJ)": -136.8, "PBE0-D3(BJ)": -150.7, "r²SCAN-D4": -143.7}, {"member": "IrH(CO)3 + SiH2Cl2 → IrH(SiH2Cl)Cl(CO)3", "note": "Its own record has doubts.", "ωB97M-V": -47.9, "PW6B95-D3(BJ)": -29.1, "PBE0-D3(BJ)": -40.4, "r²SCAN-D4": -34.6}, {"member": "IrH(CO)3 + SiH2Cl2 → IrH2(SiHCl2)(CO)3", "note": "Its own record has doubts.", "ωB97M-V": -141.5, "PW6B95-D3(BJ)": -115.7, "PBE0-D3(BJ)": -133.2, "r²SCAN-D4": -127.0}, {"member": "IrH(CO)3 + SiH4 → IrH2(SiH3)(CO)3", "note": "Its own record has doubts.", "ωB97M-V": -119.5, "PW6B95-D3(BJ)": -96.4, "PBE0-D3(BJ)": -115.7, "r²SCAN-D4": -111.6}], "agreement": {"margin": 4.0, "all methods": {"on_each_member's_sign": {"agree": 10, "disagree": 1, "too_close_to_tell": 2}, "on_each_pair's_order": {"agree": 71, "disagree": 3, "too_close_to_tell": 4}}, "PW6B95-D3(BJ) against ωB97M-V": {"on_each_member's_sign": {"agree": 11, "disagree": 0, "too_close_to_tell": 2}, "on_each_pair's_order": {"agree": 73, "disagree": 0, "too_close_to_tell": 5}, "mean_difference": 21.0, "mean_absolute_difference_as_percent_of_the_mean_size": 26.7, "mean_absolute_difference_in_changes_between_members_as_percent_of_their_mean_size": 5.2}, "PBE0-D3(BJ) against ωB97M-V": {"on_each_member's_sign": {"agree": 11, "disagree": 0, "too_close_to_tell": 2}, "on_each_pair's_order": {"agree": 74, "disagree": 0, "too_close_to_tell": 4}, "mean_difference": 8.85, "mean_absolute_difference_as_percent_of_the_mean_size": 11.3, "mean_absolute_difference_in_changes_between_members_as_percent_of_their_mean_size": 4.4}, "r²SCAN-D4 against ωB97M-V": {"on_each_member's_sign": {"agree": 10, "disagree": 0, "too_close_to_tell": 3}, "on_each_pair's_order": {"agree": 71, "disagree": 1, "too_close_to_tell": 6}, "mean_difference": 6.0, "mean_absolute_difference_as_percent_of_the_mean_size": 11.6, "mean_absolute_difference_in_changes_between_members_as_percent_of_their_mean_size": 14.0}}}, {"quantity": "the enthalpy of the fastest path's highest saddle over the free reactants at 298 K, in kJ/mol", "methods_and_checks": ["Single points in def2-TZVPD in PySCF, on ωB97X-D3(BJ) structures (or in a few cases ωB97X-V's) that the learned potential OrbMol-v2 proposed, with harmonic thermal terms. Each is one reaction of free molecules in the gas, which was listed by rule, and the pair may react faster in another way. Against measurements on small molecules, ωB97M-V missed three of our five marks. Its reaction enthalpies are off by 7 kJ/mol on average (8%) in 27 cases with no transition metal, which passed, and by 20 (24%) in 14 with one, which missed. Its 16 rates of abstraction are off threefold on average, which passed. Its 12 other rates are off twentyfold, and their changes between like cases by 106%, which missed. The worst are its only two of transition metals: Ti(NMe2)4 with NH3 is ten million times too slow, for no known reason, and Fe(CO)4 with H2, which changes spin, 20,000 times too fast. Its 20 activation energies are off by 7 kJ/mol (42%), which missed. In that order CCSD(T), which lacks that Ti case, is off by 6%, 16%, elevenfold, eightfold and 21%. Four more cases have no calculated rate. Nearly all the rates are of silanes and germanes, and none is of Mo, W, Ru, Rh or Ir, nor of an exchange between centres, a silylation, an addition to an oxo or a transfer of O."], "members": [{"member": "IrH(CO)3 + CH3CH2I → IrH(C2H5)I(CO)3", "note": "Its own record has doubts.", "ωB97M-V": 110.1, "PW6B95-D3(BJ)": 103.9, "PBE0-D3(BJ)": 96.4, "r²SCAN-D4": 86.1}, {"member": "IrH(CO)3 + CH3OH → IrH2(CH3O)(CO)3", "note": "Its own record has doubts.", "ωB97M-V": 124.1, "PW6B95-D3(BJ)": 137.1, "PBE0-D3(BJ)": 124.9, "r²SCAN-D4": 105.3}, {"member": "IrH(CO)3 + CH4 → IrH2(CH3)(CO)3", "note": "Its own record has doubts.", "ωB97M-V": 90.0, "PW6B95-D3(BJ)": 108.4, "PBE0-D3(BJ)": 88.6, "r²SCAN-D4": 86.9}, {"member": "IrH(CO)3 + H2 → IrH3(CO)3", "note": "Its own record has doubts.", "ωB97M-V": 2.1, "PW6B95-D3(BJ)": 3.3, "PBE0-D3(BJ)": -2.1, "r²SCAN-D4": -3.8}, {"member": "IrH(CO)3 + H2O → IrH2(OH)(CO)3", "note": "Its own record has doubts.", "ωB97M-V": 133.2, "PW6B95-D3(BJ)": 146.1, "PBE0-D3(BJ)": 134.4, "r²SCAN-D4": 116.2}, {"member": "IrH(CO)3 + HCl → IrH2Cl(CO)3", "note": "Its own record has doubts.", "ωB97M-V": 36.4, "PW6B95-D3(BJ)": 44.3, "PBE0-D3(BJ)": 30.4, "r²SCAN-D4": 21.9}, {"member": "IrH(CO)3 + HI → IrH2I(CO)3", "note": "Its own record has doubts.", "ωB97M-V": -18.3, "PW6B95-D3(BJ)": -23.8, "PBE0-D3(BJ)": -35.2, "r²SCAN-D4": -42.2}, {"member": "IrH(CO)3 + NH3 → IrH2(NH2)(CO)3", "note": "Its own record has doubts.", "ωB97M-V": 123.3, "PW6B95-D3(BJ)": 138.0, "PBE0-D3(BJ)": 121.7, "r²SCAN-D4": 112.6}, {"member": "IrH(CO)3 + Si2H6 → IrH(SiH3)2(CO)3", "note": "Its own record has doubts.", "ωB97M-V": 14.7, "PW6B95-D3(BJ)": 12.9, "PBE0-D3(BJ)": 7.2, "r²SCAN-D4": 7.0}, {"member": "IrH(CO)3 + SiH2Cl2 → IrH(SiH2Cl)Cl(CO)3", "note": "Its own record has doubts.", "ωB97M-V": 50.4, "PW6B95-D3(BJ)": 56.5, "PBE0-D3(BJ)": 47.7, "r²SCAN-D4": 48.4}], "agreement": {"margin": 4.0, "all methods": {"on_each_member's_sign": {"agree": 9, "disagree": 0, "too_close_to_tell": 1}, "on_each_pair's_order": {"agree": 42, "disagree": 1, "too_close_to_tell": 2}}, "PW6B95-D3(BJ) against ωB97M-V": {"on_each_member's_sign": {"agree": 9, "disagree": 0, "too_close_to_tell": 1}, "on_each_pair's_order": {"agree": 43, "disagree": 1, "too_close_to_tell": 1}, "mean_difference": 6.07, "mean_absolute_difference_as_percent_of_the_mean_size": 12.5, "mean_absolute_difference_in_changes_between_members_as_percent_of_their_mean_size": 15.7}, "PBE0-D3(BJ) against ωB97M-V": {"on_each_member's_sign": {"agree": 9, "disagree": 0, "too_close_to_tell": 1}, "on_each_pair's_order": {"agree": 44, "disagree": 0, "too_close_to_tell": 1}, "mean_difference": -5.2, "mean_absolute_difference_as_percent_of_the_mean_size": 8.0, "mean_absolute_difference_in_changes_between_members_as_percent_of_their_mean_size": 10.2}, "r²SCAN-D4 against ωB97M-V": {"on_each_member's_sign": {"agree": 9, "disagree": 0, "too_close_to_tell": 1}, "on_each_pair's_order": {"agree": 42, "disagree": 0, "too_close_to_tell": 3}, "mean_difference": -12.8, "mean_absolute_difference_as_percent_of_the_mean_size": 18.2, "mean_absolute_difference_in_changes_between_members_as_percent_of_their_mean_size": 14.6}}}]}